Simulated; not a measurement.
{"series": "Au clusters on Ti(0001)", "what_changes": "the number of atoms", "about": "These values are gathered from the members' own records, and the series may have further members that aren't given here. A pair of members is compared in the methods that have both. The methods disagree on it if two put it in opposite orders, each by more than any stated margin, and it's otherwise too close to tell if one is within that margin. Signs are counted likewise. A percentage is null where the mean size is within the margin. Agreement between methods doesn't show that they're right.", "quantities": [{"quantity": "binding of the last atom, against a lone adatom, in eV", "methods_and_checks": ["Slab DFT in our DFT code, on the lowest flat and heaped clusters that a search with learned potentials and DFT found. Each semilocal method relaxed those, and any hybrid's or VASP's values are single points. A positive binding is a gain. One that breaks or much stretches a bond of the slab counts as reacted, and is used only where no other was found, or where most clusters react. A cluster is heaped if an atom sits on top of others, or stands over 1.2 Å above one and clearly further from the slab, so an upright one counts. Any other is called flat, and can be tilted, puckered or even three-dimensional. Either may be a saddle. This method missed our own marks against measurements. In r²SCAN+rVV10, dimers' binding on metals had a median error of 47% (0.09 eV; always guessing the measured median gives 34%), too strong in 6 of 14, with the right sign in 10 of 11 changes over 0.1 eV. Lone atoms' binding, nearly all on metals, had a median error of 26% (0.53 eV; always guessing the measured median gives 15%), too strong in 21 of 26, with the right sign in 48 of 62 changes over 0.1 eV. Whether the flat cluster of six is the lower gave the observed wetting in 50 of 59 pairs, and wrongly said 'wets' in 9 and 'does not wet' in 0, while guessing that metals alone are wetted gets 50. No nitride, silica or passivated face was among these. The search can miss a form's lowest cluster, and the slab, its mesh or a sheet's cell can be too small. A search of twice the effort from another seed, on 25 random pairs whose surface mostly stays intact, ended over 0.1 eV lower for 8 of 129 structures and as much higher for 1 (by at most 1.2 eV, or 11% of that one's binding against free atoms). It found 6 forms that the first hadn't, and missed 3. With a denser mesh (and a metal one layer thicker) or a wider sheet, the binding per atom of 12 clusters of four against free atoms moved by at most 0.09 eV (2%). Heaped less flat moved by at most 0.11 eV (10% of its mean size), but for one case whose new search missed the lowest heap, by 2.0 eV."], "members": [{"member": "2 atoms", "note": "Its own record lists doubts.", "PBEsol": -0.06, "r²SCAN+rVV10": 0.12, "RPBE": -0.05}, {"member": "3 atoms", "note": "Its own record lists doubts.", "PBEsol": 0.01, "r²SCAN+rVV10": 0.15, "RPBE": -0.02}, {"member": "4 atoms", "note": "Its own record lists doubts.", "PBEsol": -0.03, "r²SCAN+rVV10": 0.16, "RPBE": 0.09}, {"member": "5 atoms", "note": "Its own record lists doubts.", "PBEsol": -0.06, "r²SCAN+rVV10": 0.16, "RPBE": -0.25}, {"member": "6 atoms", "note": "Its own record lists doubts.", "PBEsol": -0.07, "r²SCAN+rVV10": 0.14, "RPBE": -0.01}], "agreement": {"margin": 0.05, "all methods": {"on_each_member's_sign": {"agree": 0, "disagree": 3, "too_close_to_tell": 2}, "on_each_pair's_order": {"agree": 0, "disagree": 0, "too_close_to_tell": 10}}, "r²SCAN+rVV10 against PBEsol": {"on_each_member's_sign": {"agree": 0, "disagree": 3, "too_close_to_tell": 2}, "on_each_pair's_order": {"agree": 0, "disagree": 0, "too_close_to_tell": 10}, "mean_difference": 0.188, "mean_absolute_difference_as_percent_of_the_mean_size": null, "mean_absolute_difference_in_changes_between_members_as_percent_of_their_mean_size": null}, "RPBE against PBEsol": {"on_each_member's_sign": {"agree": 1, "disagree": 0, "too_close_to_tell": 4}, "on_each_pair's_order": {"agree": 1, "disagree": 0, "too_close_to_tell": 9}, "mean_difference": -0.006, "mean_absolute_difference_as_percent_of_the_mean_size": null, "mean_absolute_difference_in_changes_between_members_as_percent_of_their_mean_size": null}}}, {"quantity": "energy per atom over the bulk metal, in eV", "methods_and_checks": ["Slab DFT in our DFT code, on the lowest flat and heaped clusters that a search with learned potentials and DFT found. Each semilocal method relaxed those, and any hybrid's or VASP's values are single points. A positive binding is a gain. One that breaks or much stretches a bond of the slab counts as reacted, and is used only where no other was found, or where most clusters react. A cluster is heaped if an atom sits on top of others, or stands over 1.2 Å above one and clearly further from the slab, so an upright one counts. Any other is called flat, and can be tilted, puckered or even three-dimensional. Either may be a saddle. This method missed our own marks against measurements. In r²SCAN+rVV10, dimers' binding on metals had a median error of 47% (0.09 eV; always guessing the measured median gives 34%), too strong in 6 of 14, with the right sign in 10 of 11 changes over 0.1 eV. Lone atoms' binding, nearly all on metals, had a median error of 26% (0.53 eV; always guessing the measured median gives 15%), too strong in 21 of 26, with the right sign in 48 of 62 changes over 0.1 eV. Whether the flat cluster of six is the lower gave the observed wetting in 50 of 59 pairs, and wrongly said 'wets' in 9 and 'does not wet' in 0, while guessing that metals alone are wetted gets 50. No nitride, silica or passivated face was among these. The search can miss a form's lowest cluster, and the slab, its mesh or a sheet's cell can be too small. A search of twice the effort from another seed, on 25 random pairs whose surface mostly stays intact, ended over 0.1 eV lower for 8 of 129 structures and as much higher for 1 (by at most 1.2 eV, or 11% of that one's binding against free atoms). It found 6 forms that the first hadn't, and missed 3. With a denser mesh (and a metal one layer thicker) or a wider sheet, the binding per atom of 12 clusters of four against free atoms moved by at most 0.09 eV (2%). Heaped less flat moved by at most 0.11 eV (10% of its mean size), but for one case whose new search missed the lowest heap, by 2.0 eV."], "members": [{"member": "2 atoms", "note": "Its own record lists doubts.", "PBEsol": -0.93, "r²SCAN+rVV10": -0.67, "RPBE": -1.16}, {"member": "3 atoms", "note": "Its own record lists doubts.", "PBEsol": -0.95, "r²SCAN+rVV10": -0.7, "RPBE": -1.17}, {"member": "4 atoms", "note": "Its own record lists doubts.", "PBEsol": -0.94, "r²SCAN+rVV10": -0.72, "RPBE": -1.2}, {"member": "5 atoms", "note": "Its own record lists doubts.", "PBEsol": -0.93, "r²SCAN+rVV10": -0.73, "RPBE": -1.14}, {"member": "6 atoms", "note": "Its own record lists doubts.", "PBEsol": -0.93, "r²SCAN+rVV10": -0.73, "RPBE": -1.15}], "agreement": {"margin": 0.04, "all methods": {"on_each_member's_sign": {"agree": 5, "disagree": 0}, "on_each_pair's_order": {"agree": 0, "disagree": 0, "too_close_to_tell": 10}}, "r²SCAN+rVV10 against PBEsol": {"on_each_member's_sign": {"agree": 5, "disagree": 0}, "on_each_pair's_order": {"agree": 0, "disagree": 0, "too_close_to_tell": 10}, "mean_difference": 0.226, "mean_absolute_difference_as_percent_of_the_mean_size": 24.1, "mean_absolute_difference_in_changes_between_members_as_percent_of_their_mean_size": null}, "RPBE against PBEsol": {"on_each_member's_sign": {"agree": 5, "disagree": 0}, "on_each_pair's_order": {"agree": 0, "disagree": 0, "too_close_to_tell": 10}, "mean_difference": -0.228, "mean_absolute_difference_as_percent_of_the_mean_size": 24.4, "mean_absolute_difference_in_changes_between_members_as_percent_of_their_mean_size": null}}}, {"quantity": "heaped less flat, for the whole cluster (positive if flat is lower), in eV", "methods_and_checks": ["Slab DFT in our DFT code, on the lowest flat and heaped clusters that a search with learned potentials and DFT found. Each semilocal method relaxed those, and any hybrid's or VASP's values are single points. A positive binding is a gain. One that breaks or much stretches a bond of the slab counts as reacted, and is used only where no other was found, or where most clusters react. A cluster is heaped if an atom sits on top of others, or stands over 1.2 Å above one and clearly further from the slab, so an upright one counts. Any other is called flat, and can be tilted, puckered or even three-dimensional. Either may be a saddle. This method missed our own marks against measurements. In r²SCAN+rVV10, dimers' binding on metals had a median error of 47% (0.09 eV; always guessing the measured median gives 34%), too strong in 6 of 14, with the right sign in 10 of 11 changes over 0.1 eV. Lone atoms' binding, nearly all on metals, had a median error of 26% (0.53 eV; always guessing the measured median gives 15%), too strong in 21 of 26, with the right sign in 48 of 62 changes over 0.1 eV. Whether the flat cluster of six is the lower gave the observed wetting in 50 of 59 pairs, and wrongly said 'wets' in 9 and 'does not wet' in 0, while guessing that metals alone are wetted gets 50. No nitride, silica or passivated face was among these. The search can miss a form's lowest cluster, and the slab, its mesh or a sheet's cell can be too small. A search of twice the effort from another seed, on 25 random pairs whose surface mostly stays intact, ended over 0.1 eV lower for 8 of 129 structures and as much higher for 1 (by at most 1.2 eV, or 11% of that one's binding against free atoms). It found 6 forms that the first hadn't, and missed 3. With a denser mesh (and a metal one layer thicker) or a wider sheet, the binding per atom of 12 clusters of four against free atoms moved by at most 0.09 eV (2%). Heaped less flat moved by at most 0.11 eV (10% of its mean size), but for one case whose new search missed the lowest heap, by 2.0 eV."], "members": [{"member": "4 atoms", "note": "Its own record lists doubts.", "PBEsol": 1.8, "r²SCAN+rVV10": 1.52, "RPBE": 1.71}, {"member": "5 atoms", "note": "Its own record lists doubts.", "PBEsol": 1.57, "r²SCAN+rVV10": 1.25, "RPBE": 1.45}, {"member": "6 atoms", "note": "Its own record lists doubts.", "PBEsol": 1.43, "r²SCAN+rVV10": 1.25, "RPBE": 1.43}], "agreement": {"margin": 0.05, "all methods": {"on_each_member's_sign": {"agree": 3, "disagree": 0}, "on_each_pair's_order": {"agree": 2, "disagree": 0, "too_close_to_tell": 1}}, "r²SCAN+rVV10 against PBEsol": {"on_each_member's_sign": {"agree": 3, "disagree": 0}, "on_each_pair's_order": {"agree": 2, "disagree": 0, "too_close_to_tell": 1}, "mean_difference": -0.26, "mean_absolute_difference_as_percent_of_the_mean_size": 16.2, "mean_absolute_difference_in_changes_between_members_as_percent_of_their_mean_size": 37.8}, "RPBE against PBEsol": {"on_each_member's_sign": {"agree": 3, "disagree": 0}, "on_each_pair's_order": {"agree": 2, "disagree": 0, "too_close_to_tell": 1}, "mean_difference": -0.07, "mean_absolute_difference_as_percent_of_the_mean_size": 4.4, "mean_absolute_difference_in_changes_between_members_as_percent_of_their_mean_size": 32.4}}}]}